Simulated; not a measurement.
{"material": "amorphous Al₅₃Si₃₁La₁₆ oxide", "family": "silicate, aluminate and oxynitride glasses", "design": {"Al": 53, "Mg": 0, "Sr": 0, "La": 16, "Y": 0, "Sc": 0, "Ta": 0, "Ti": 0, "nitrogen": 0}, "nominal_atomic_percent": {"Al": 19.96, "Si": 11.68, "La": 6.03, "O": 62.34}, "method": "One small cell of this glass, which a learned potential quenched from the melt. r²SCAN in the DFT code relaxed the atoms without spin, in a cell whose volume the potential had set, and HSE06 was run on the result. A gap lies between a cell's highest filled and lowest empty levels at Γ, so tail and defect states count. The formation energy is from the elements' crystals and O₂ and N₂ molecules, with no correction. The quench is many orders of magnitude faster than any real melt's, and the glass has no hydrogen or pores, so a deposited film may be denser or lighter. This composition may crystallise or unmix when it is really melted.", "check_against_measurements": "None of these values has been checked against measurements.", "atoms_in_the_cell": {"Al": 15, "La": 5, "O": 48, "Si": 9}, "shows_crystalline_order": false, "formation_energy_ev_per_atom": -3.189, "r2scan_gap_ev": 4.388, "hse06_gap_ev": 5.847, "relaxation": {"converged": true, "steps": 13, "energy_change_ev": -0.089, "largest_force_left_ev_per_angstrom": 0.038}, "structure_from_the_learned_potential": {"cubic_cell_side_angstrom": 10.13, "positions_angstrom": {"Al": [[3.634, 8.719, 4.933], [2.216, 4.865, 2.735], [4.603, 5.927, 3.715], [8.048, 5.542, 0.336], [9.273, 3.304, 5.305], [6.016, 6.781, 5.979], [5.902, 4.855, 8.454], [1.97, 9.165, 2.447], [2.186, 2.266, 7.954], [5.243, 1.923, 7.681], [9.044, 7.786, 5.4], [1.949, 4.514, 5.682], [7.372, 7.529, 3.02], [6.651, 0.158, 1.305], [3.644, 0.351, 0.063]], "La": [[3.284, 1.984, 4.36], [4.365, 7.129, 0.469], [6.803, 0.325, 4.974], [5.598, 3.313, 1.173], [1.197, 8.058, 7.944]], "O": [[6.312, 5.559, 10.037], [9.769, 9.136, 9.079], [7.268, 7.844, 5.132], [2.122, 1.291, 0.308], [3.287, 8.975, 6.676], [0.954, 1.061, 7.413], [0.794, 5.749, 2.313], [9.095, 4.027, 6.889], [4.63, 7.296, 4.877], [7.709, 3.457, 4.512], [1.961, 5.69, 6.988], [9.187, 7.368, 3.706], [5.296, 3.098, 3.516], [5.104, 0.999, 0.904], [2.454, 3.165, 2.226], [5.526, 7.729, 7.385], [3.733, 5.563, 2.082], [3.711, 1.519, 8.483], [5.975, 3.123, 8.738], [2.262, 8.461, 3.985], [8.965, 5.688, 9.014], [3.286, 9.101, 1.285], [0.565, 8.374, 1.771], [7.267, 9.67, 9.923], [2.0, 3.779, 8.865], [6.948, 9.226, 2.693], [2.3, 6.505, 9.412], [6.008, 6.499, 2.694], [0.013, 2.421, 1.705], [4.557, 0.073, 4.545], [0.634, 3.947, 4.694], [8.374, 0.455, 7.517], [8.912, 1.556, 9.757], [9.27, 1.526, 5.395], [5.7, 5.162, 5.058], [3.033, 4.965, 4.347], [6.995, 5.601, 7.232], [5.613, 0.232, 7.195], [4.11, 9.11, 9.103], [5.635, 2.559, 5.996], [4.227, 5.244, 8.368], [7.499, 1.636, 1.838], [2.634, 2.994, 6.35], [9.922, 9.189, 5.99], [9.395, 6.684, 6.672], [8.513, 6.752, 1.538], [8.072, 3.867, 0.89], [1.749, 0.782, 2.836]], "Si": [[6.156, 3.616, 4.827], [8.705, 2.369, 1.007], [8.574, 0.067, 9.131], [4.672, 9.069, 7.583], [8.666, 5.448, 7.462], [1.539, 1.912, 1.663], [10.0, 7.042, 2.281], [2.597, 5.213, 8.443], [9.76, 0.585, 6.612]]}}, "structure_relaxed_by_dft": {"cubic_cell_side_angstrom": 10.13, "positions_angstrom": {"Al": [[3.617, 8.705, 4.901], [2.215, 4.901, 2.754], [4.624, 5.913, 3.732], [8.118, 5.523, 0.269], [9.278, 3.292, 5.289], [6.005, 6.817, 6.032], [5.92, 4.841, 8.458], [1.969, 9.173, 2.45], [2.171, 2.271, 7.973], [5.247, 1.913, 7.672], [9.006, 7.814, 5.408], [1.963, 4.521, 5.705], [7.381, 7.485, 2.806], [6.634, 0.171, 1.266], [3.614, 0.372, 0.07]], "La": [[3.287, 2.026, 4.375], [4.324, 7.131, 0.413], [6.747, 0.249, 4.986], [5.669, 3.331, 1.168], [1.17, 8.006, 7.937]], "O": [[6.374, 5.532, 10.034], [9.782, 9.101, 9.082], [7.249, 7.985, 5.36], [2.099, 1.312, 0.319], [3.25, 8.979, 6.628], [0.947, 1.076, 7.388], [0.775, 5.784, 2.366], [9.09, 3.993, 6.887], [4.672, 7.322, 4.856], [7.713, 3.499, 4.507], [2.011, 5.685, 7.023], [9.071, 7.399, 3.682], [5.287, 3.17, 3.52], [5.092, 1.017, 0.895], [2.454, 3.2, 2.238], [5.395, 7.669, 7.464], [3.715, 5.643, 2.104], [3.714, 1.548, 8.491], [6.021, 3.107, 8.709], [2.251, 8.402, 3.954], [9.046, 5.707, 8.962], [3.283, 9.104, 1.288], [0.531, 8.421, 1.797], [7.274, 9.697, 9.891], [1.942, 3.772, 8.885], [6.891, 9.168, 2.604], [2.265, 6.481, 9.449], [6.074, 6.376, 2.724], [0.018, 2.411, 1.784], [4.546, 0.063, 4.499], [0.656, 3.937, 4.714], [8.385, 0.477, 7.522], [9.021, 1.511, 9.783], [9.261, 1.512, 5.363], [5.681, 5.161, 5.134], [3.043, 4.965, 4.358], [7.014, 5.626, 7.247], [5.571, 0.193, 7.193], [4.0, 9.128, 9.084], [5.654, 2.519, 5.974], [4.22, 5.183, 8.511], [7.498, 1.647, 1.783], [2.656, 3.009, 6.38], [9.936, 9.19, 5.997], [9.44, 6.627, 6.582], [8.543, 6.77, 1.464], [8.149, 3.856, 0.845], [1.802, 0.798, 2.853]], "Si": [[6.163, 3.629, 4.839], [8.754, 2.355, 0.997], [8.606, 0.061, 9.12], [4.591, 9.057, 7.581], [8.69, 5.435, 7.419], [1.557, 1.932, 1.694], [9.987, 7.078, 2.293], [2.584, 5.188, 8.491], [9.757, 0.593, 6.595]]}}, "run_times": ["a learned potential's quench at 7 K/ps in LAMMPS, 4 melts to a run, 4 runs (401 atoms): 3,512 to 3,620 s each on 4 vCPUs (AMD EPYC).", "a learned potential's quench of 6 small cells in LAMMPS (77 atoms): 250 s on 4 vCPUs (AMD EPYC).", "r²SCAN relaxation, 6 runs (77 to 82 atoms): 21 to 56 s each on 16 vCPUs (AMD EPYC, Intel Xeon).", "r²SCAN single point, 6 runs (77 to 82 atoms): 7 to 12 s each on 16 vCPUs (AMD EPYC, Intel Xeon).", "HSE06 single point, 6 runs (77 to 82 atoms): 16 to 21 s each on 16 vCPUs (AMD EPYC)."]}